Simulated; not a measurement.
{"formula": "Ba6Gd2W3O18", "space_group": "R-3m", "property": "band gap", "method": {"name": "HSE06, without phonons or spin–orbit coupling, but for the values that name the coupling", "program": "dft", "known_error": "In our tests on 35 oxides of early transition metals to which it gave over 4 eV, HSE06's gap was always wider than the measured one, mostly an edge of absorption, by 1.0 eV on average."}, "notes": ["The least direct gap is taken within one spin.", "That is with the moments along c, and is only an estimate, since a magnet's band edges may be other states in the two methods.", "Coordinates of k are in the reciprocal axes of the conventional cell.", "The remaining notes are on the crystal's structure and ground state.", "r²SCAN can choose the wrong magnetic order, or give one to a crystal that really has none."], "caution": "The crystal's structure or ground state is in some doubt; see the notes after the results.", "structure": {"cell": {"a": 5.922, "c": 43.114}, "sites": [["Ba", "6c", 0, 0, 0.0889], ["Ba", "6c", 0, 0, 0.1869], ["Ba", "6c", 0, 0, 0.364], ["Gd", "6c", 0, 0, 0.2749], ["W", "3a", 0, 0, 0], ["W", "6c", 0, 0, 0.4496], ["O", "18h", 0.1516, 0.8484, 0.4192], ["O", "18h", 0.1537, 0.8463, 0.9745], ["O", "18h", 0.1578, 0.8422, 0.5299]], "relaxed_in": "r²SCAN", "starting_structure": "a guess, made by putting other elements into another crystal's structure, and relaxing or resizing it with learned potentials"}, "values": {"band_gap_eV": 4.09, "gap_type": "indirect", "valence_top_at": "Γ", "conduction_bottom_at": "zone-boundary point k = (0.5, 0, 0.5)", "least_direct_gap_eV": 4.15, "least_direct_gap_at": "zone-boundary point k = (0.5, 0, 0.5)", "band_gap_with_spin_orbit_eV": 4.03}, "ground_state": {"method": "r²SCAN", "program": "dft", "energy_above_hull_meV_per_atom": 0, "band_gap_eV": 3.04, "band_gap_with_spin_orbit_eV": 2.98, "magnetic_order": "ferromagnetic", "kind_of_order_is_decided_in_this_method": false}, "notes_on_the_results": {"notes": ["Both edges belong to the majority spin.", "The gap with spin–orbit coupling is HSE06's, less the 0.06 eV that the coupling takes from the gap in r²SCAN on this structure.", "The remaining notes are on the crystal's structure and ground state.", "The magnetic order is undecided, since the lowest states are too close to rank with confidence.", "The gap depends on the order: in r²SCAN and on the same k-points, another state, with opposed spins and no net moment, has a gap that is 0.08 eV wider."]}, "run_times": {"this_property": ["HSE06 single point with band energies (29 atoms, 16 k-points, bands at 3 k-points, spin-polarised): 1.8 min on 16 vCPUs (Intel Xeon)."]}}